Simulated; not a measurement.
{"material": "P4₂/nmc Zn₃P₂(101) on Fm-3m CaF₂(111)", "family": "junctions of semiconductors and insulators", "design": {"substrate": "CaF2", "film": "Zn3P2", "fit": 1}, "method": "One abrupt interface between two stoichiometric slabs in vacuum, at 0 K, with the film strained to the substrate. Indices are on the axes of each space group's standard setting. Each crystal was relaxed beforehand in r²SCAN+rVV10 in VASP. The learned potential PET-MAD ranked its faces and endings, and with D3 chose the arrangement, and but for magnetic metals and some other magnets set the film's thinning and inner displacements and each slab's far face, which DFT holds as they are. r²SCAN+rVV10 in our DFT code (PAW, 480 eV, dipole correction) relaxed up to 6 Å on each side of the interface, and the same atoms of each slab alone, for up to three pairs of endings. The values are those of the pair with the highest work of separation less the cost of its two cuts, which is the potential's less what the bare slabs gain in DFT. Band edges are those of the unstrained bulk crystals in HSE06, plus any spin–orbit shift from r²SCAN in VASP, lined up by the atoms' potentials in each slab's middle, and followed to the interface along any field there.", "check_against_measurements": {"summary": "The valence offsets were compared with published measurements on 103 pairs, whatever face was measured, and the conduction offsets on 40, many of them derived from measured gaps. They were 0.91 and 0.93 eV off (root mean square). Half of the valence offsets were within 0.38 eV, but 19 missed by over 1 eV, and the worst by 3.9 eV. Sorted afterwards, those with a face that is said to be made neutral by a partly filled plane, or with a warning of a field, did no better than predicting no change, and those with a gap of over 6 eV were about 1.2 eV off. The work and the dipole are unchecked. About a fifth of the library was added after this comparison: most of its magnets, ordered alloys and semimetals, every crystal of over 24 atoms, and those with Pr, Nd or a noble gas.", "properties": {"valence offset": {"bar": "missed, with a mean error in a change of 0.92 eV, against a bar of 0.35 and 1.76 for predicting no change", "least_change_taken_as_resolved": "0.95 eV"}, "conduction offset": {"bar": "missed, with a mean error in a change of 0.70 eV, against a bar of 0.35 and 1.42 for predicting no change", "least_change_taken_as_resolved": "0.95 eV"}}}, "known_limit": "Our DFT code often warns that a k-mesh, which is shifted off Γ, lacks the crystal's symmetry. For 107 bulk crystals with that warning, the HSE06 gaps were within 0.1 eV of VASP's. Its effect on the slabs is untested.", "warnings": ["Only those faces of Zn₃P₂ that have small cells were tried, so it may have one of lower energy.", "Nothing tests how far the two crystals would react in time, or whether this interface could be grown. Other faces, endings or oxygen contents can give very different values."], "substrate": {"formula": "CaF2", "space_group": "Fm-3m", "lattice_lengths_A": [5.427, 5.427, 5.427], "face": "(111)", "cells_in_the_ending": 1, "outer_planes_before_relaxing": "F, Ca at 0.8 Å, F at 1.6 Å", "on_the_relaxed_bare_face": "each element's outermost atom lies at a depth of 0.0 Å for F and 0.8 Å for Ca", "hse06_gap_eV": 9.49, "r2scan_rvv10_gap_without_spin_orbit_coupling_eV": 7.94, "spin_orbit_coupling_included": false, "bare_ionisation_energy_eV": 9.65, "bare_electron_affinity_eV": 0.16}, "film": {"formula": "Zn3P2", "space_group": "P4_2/nmc", "lattice_lengths_A": [7.996, 7.996, 11.306], "face": "(101)", "cells_in_the_ending": 1, "outer_planes_before_relaxing": "Zn₃, Zn₄ at 0.4 Å, P₈ at 1.0 Å, Zn₅ at 1.9 Å", "on_the_relaxed_bare_face": "each element's outermost atom lies at a depth of 0.0 Å for Zn and 0.6 Å for P", "note": "The lattice lengths are the unstrained crystal's, and the bare levels the strained film's.", "hse06_gap_eV": 1.17, "r2scan_rvv10_gap_without_spin_orbit_coupling_eV": 0.67, "spin_orbit_coupling_included": true, "bare_ionisation_energy_eV": 4.63, "bare_electron_affinity_eV": 3.45}, "fit": "1 cell of Zn₃P₂(101) on 8 of CaF₂(111), with [010] along [10-1], in 102.0 Å² and 304 atoms; the film is strained by −4.0% and −4.0% in the plane and +2.6% along its normal", "values": {"valence_offset_eV": 5.98, "conduction_offset_eV": -2.34, "work_of_separation_J_per_m2": 0.71, "shortest_distance_across_A": 2.07, "interface_dipole_eV": 0.95, "alignment": "straddling (type I), with the lower conduction edge in Zn₃P₂ and the higher valence edge in Zn₃P₂"}, "standard_errors": {}, "definitions": {"valence_offset_eV": "The film's valence edge less the substrate's.", "conduction_offset_eV": "The film's conduction edge less the substrate's.", "work_of_separation_J_per_m2": "The energy to part the interface into two relaxed slabs, with the film still strained.", "shortest_distance_across_A": "The shortest distance between an atom of the substrate and one of the film.", "interface_dipole_eV": "How far joining raises the film's levels against the substrate's, from where a common vacuum level puts them."}, "search": ["the learned potential PET-MAD, with D3's dispersion, relaxed 32 placings of 2 pairs of endings, and has a work of separation of 0.96 J/m² for this one", "CaF₂ ends, before relaxing and in one cell of its face, in F, Ca at 0.8 Å, F at 1.6 Å", "Zn₃P₂ ends, before relaxing and in one cell of its face, in Zn₃, Zn₄ at 0.4 Å, P₈ at 1.0 Å, Zn₅ at 1.9 Å"], "other_endings": ["in the same DFT with Zn₃P₂ ending in Zn₅, P₈ at 1.0 Å, Zn₄ at 1.6 Å, Zn₃ at 1.9 Å, which ranks 0.07 J/m² behind: valence offset +5.95 eV, conduction offset −2.38 eV, dipole +0.84 eV and work of separation 0.65 J/m², with a bare ionisation energy of 4.55 eV for Zn₃P₂ and Zn–F nearest across (its joined cell's furthest atom, of Zn, moved 0.82 Å)"], "bonding": "shortest distance across 2.07 Å (Zn–F, the film's atom first); contacts within 1.17 times their covalent radii and 0.7 Å of both atoms' shortest: Zn–F 1.0 per nm² at 2.07 Å, P–Ca 1.0 per nm² at 3.26 Å", "structure": {"cell_A": [[7.675, 0.0, 0.0], [0.0, 13.293, 0.0], [0.0, 0.0, 57.6]], "symbols": "F Ca F F Ca F F Ca F F Ca F F Ca F F Ca F F Ca F F Ca F F Ca F F Ca F F Ca F F Ca F F Ca F F Ca F F Ca F F Ca F F Ca F F Ca F F Ca F F Ca F F Ca F F Ca F F Ca F F Ca F F Ca F F Ca F F Ca F F Ca F F Ca F F Ca F F Ca F F Ca F F Ca F F Ca F F Ca F F Ca F F Ca F F Ca F F Ca F F Ca F F Ca F F Ca F F Ca F F Ca F F Ca F F Ca F F Ca F F Ca F Zn Zn Zn Zn Zn Zn Zn P P P P P P P P Zn Zn Zn Zn Zn Zn Zn Zn Zn Zn P P P P P P P P Zn Zn Zn Zn Zn Zn Zn Zn Zn Zn Zn Zn Zn Zn P P P P P P P P Zn Zn Zn Zn Zn Zn Zn Zn Zn Zn P P P P P P P P Zn Zn Zn Zn Zn Zn Zn Zn Zn Zn Zn Zn Zn Zn P P P P P P P P Zn Zn Zn Zn Zn Zn Zn Zn Zn Zn P P P P P P P P Zn Zn Zn Zn Zn Zn Zn Zn Zn Zn Zn Zn Zn Zn P P P P P P P P Zn Zn Zn Zn Zn Zn Zn Zn Zn Zn P P P P P P P P Zn Zn Zn Zn Zn Zn Zn", "substrate_atoms": 144, "positions_from_the_learned_potential_A": [[0.0, 0.0, 6.69], [1.92, 1.11, 7.5], [0.0, 2.22, 8.29], [1.92, 1.11, 9.83], [7.67, 2.21, 10.61], [0.0, 13.29, 11.4], [0.0, 2.22, 12.97], [0.0, 0.0, 13.76], [1.92, 1.11, 14.54], [0.0, 0.0, 16.11], [1.92, 1.11, 16.89], [0.0, 2.22, 17.67], [1.92, 1.11, 19.29], [7.67, 2.22, 19.99], [7.67, 0.0, 20.86], [0.02, 2.24, 22.39], [7.62, 0.02, 23.15], [1.92, 1.12, 23.9], [3.84, 0.0, 6.69], [5.76, 1.11, 7.5], [3.84, 2.22, 8.29], [5.76, 1.11, 9.83], [3.83, 2.21, 10.61], [3.84, 13.29, 11.4], [3.84, 2.22, 12.97], [3.84, -0.0, 13.76], [5.76, 1.11, 14.54], [3.84, -0.0, 16.11], [5.76, 1.11, 16.89], [3.84, 2.22, 17.67], [5.76, 1.11, 19.28], [3.84, 2.22, 19.99], [3.84, 0.0, 20.86], [3.81, 2.24, 22.39], [3.88, 0.02, 23.14], [5.75, 1.09, 23.87], [1.92, 3.33, 6.69], [3.84, 4.43, 7.5], [1.92, 5.54, 8.29], [3.84, 4.43, 9.83], [1.92, 5.54, 10.61], [1.92, 3.32, 11.4], [1.92, 5.54, 12.97], [1.92, 3.32, 13.76], [3.84, 4.43, 14.54], [1.92, 3.32, 16.11], [3.84, 4.43, 16.89], [1.92, 5.54, 17.67], [3.84, 4.44, 19.28], [1.92, 5.55, 19.98], [1.92, 3.35, 20.82], [1.92, 5.57, 22.41], [1.92, 3.34, 23.07], [3.8, 4.44, 23.99], [0.0, 6.65, 6.69], [1.92, 7.75, 7.5], [0.0, 8.86, 8.29], [1.92, 7.75, 9.83], [7.67, 8.86, 10.61], [0.0, 6.64, 11.4], [0.0, 8.86, 12.97], [0.0, 6.65, 13.76], [1.92, 7.75, 14.54], [0.0, 6.65, 16.11], [1.92, 7.75, 16.89], [0.0, 8.86, 17.67], [1.92, 7.76, 19.28], [7.67, 8.86, 19.99], [7.67, 6.65, 20.87], [0.01, 8.86, 22.43], [7.67, 6.66, 23.14], [1.92, 7.76, 24.05], [5.76, 3.33, 6.69], [0.0, 4.43, 7.5], [5.76, 5.54, 8.29], [0.0, 4.43, 9.83], [5.75, 5.54, 10.61], [5.76, 3.32, 11.4], [5.76, 5.54, 12.97], [5.76, 3.32, 13.76], [0.0, 4.43, 14.54], [5.76, 3.32, 16.11], [0.0, 4.43, 16.89], [5.76, 5.54, 17.67], [7.67, 4.44, 19.28], [5.75, 5.53, 20.01], [5.76, 3.32, 20.87], [5.75, 5.54, 22.45], [5.75, 3.27, 23.18], [0.03, 4.44, 23.99], [3.84, 6.65, 6.69], [5.76, 7.75, 7.5], [3.84, 8.86, 8.29], [5.76, 7.75, 9.83], [3.83, 8.86, 10.61], [3.84, 6.64, 11.4], [3.84, 8.86, 12.97], [3.84, 6.65, 13.76], [5.76, 7.75, 14.54], [3.84, 6.65, 16.11], [5.76, 7.75, 16.89], [3.84, 8.86, 17.67], [5.76, 7.75, 19.28], [3.84, 8.86, 19.99], [3.84, 6.65, 20.87], [3.83, 8.86, 22.42], [3.84, 6.66, 23.14], [5.75, 7.78, 24.01], [1.92, 9.97, 6.69], [3.84, 11.08, 7.5], [1.92, 12.19, 8.29], [3.84, 11.08, 9.83], [1.92, 12.18, 10.61], [1.92, 9.97, 11.4], [1.92, 12.19, 12.97], [1.92, 9.97, 13.76], [3.84, 11.08, 14.54], [1.92, 9.97, 16.11], [3.84, 11.08, 16.89], [1.92, 12.19, 17.67], [3.83, 11.08, 19.29], [1.92, 12.19, 20.01], [1.92, 9.97, 20.86], [1.92, 12.18, 22.43], [1.92, 9.98, 23.13], [3.85, 11.08, 24.0], [5.76, 9.97, 6.69], [0.0, 11.08, 7.5], [5.76, 12.19, 8.29], [0.0, 11.08, 9.83], [5.75, 12.18, 10.61], [5.76, 9.97, 11.4], [5.76, 12.19, 12.97], [5.76, 9.97, 13.76], [0.0, 11.08, 14.54], [5.76, 9.97, 16.11], [0.0, 11.08, 16.89], [5.76, 12.19, 17.67], [0.0, 11.08, 19.29], [5.75, 12.18, 19.99], [5.75, 9.95, 20.85], [5.75, 12.14, 22.39], [5.75, 9.97, 23.12], [7.66, 11.08, 24.0], [5.77, 7.8, 50.91], [3.9, 4.44, 50.57], [7.6, 4.43, 50.56], [7.65, 11.13, 50.41], [3.87, 11.12, 50.42], [1.92, 1.04, 50.41], [5.75, 1.16, 50.27], [1.93, 12.13, 50.11], [3.79, 2.24, 50.14], [3.88, 8.85, 50.16], [7.64, 8.85, 50.17], [0.04, 2.23, 50.13], [1.91, 5.57, 50.23], [5.76, 12.22, 50.11], [5.75, 5.65, 50.28], [1.93, 9.64, 49.06], [1.92, 3.6, 48.92], [0.44, 6.92, 48.97], [3.41, 6.91, 48.98], [5.76, 9.59, 48.87], [1.92, 12.41, 47.77], [5.76, 5.43, 47.91], [7.45, 2.11, 47.76], [4.06, 2.11, 47.77], [5.76, 12.36, 47.76], [1.91, 3.22, 46.67], [5.75, 3.4, 46.8], [1.92, 9.96, 46.74], [3.85, 6.58, 46.71], [3.85, 0.01, 46.72], [7.67, 0.01, 46.73], [7.66, 6.58, 46.71], [5.75, 9.99, 46.61], [1.92, 7.75, 46.17], [5.75, 7.77, 46.09], [0.01, 10.95, 45.97], [3.82, 10.96, 45.97], [3.61, 4.46, 45.79], [0.23, 4.46, 45.78], [1.91, 1.19, 45.69], [5.76, 3.25, 44.44], [4.06, 13.28, 44.35], [7.45, 13.27, 44.35], [7.66, 6.79, 44.17], [3.86, 6.78, 44.17], [1.92, 9.94, 43.99], [5.76, 9.97, 43.86], [1.93, 7.73, 43.43], [3.84, 11.15, 43.42], [3.84, 4.44, 43.39], [7.67, 4.44, 43.39], [0.01, 11.14, 43.42], [1.92, 1.08, 43.35], [5.76, 7.75, 43.38], [5.76, 1.22, 43.4], [1.92, 5.36, 42.41], [1.92, 12.33, 42.34], [0.24, 2.35, 42.39], [3.62, 2.34, 42.4], [5.76, 5.34, 42.35], [1.93, 7.97, 41.09], [7.45, 10.96, 41.05], [4.06, 10.97, 41.05], [5.76, 0.97, 41.09], [5.76, 7.95, 41.03], [1.92, 12.08, 40.03], [5.76, 12.22, 40.08], [1.92, 5.56, 40.06], [3.84, 2.16, 40.02], [3.84, 8.87, 40.05], [0.0, 8.86, 40.05], [7.67, 2.16, 40.02], [5.75, 5.58, 40.01], [1.92, 3.34, 39.58], [5.75, 3.37, 39.45], [0.01, 6.52, 39.28], [3.82, 6.53, 39.28], [3.61, 0.03, 39.09], [0.23, 0.03, 39.08], [1.91, 10.05, 38.99], [5.76, 12.11, 37.74], [4.06, 8.85, 37.66], [7.45, 8.84, 37.66], [7.66, 2.36, 37.47], [3.86, 2.35, 37.48], [1.92, 5.51, 37.29], [5.76, 5.54, 37.17], [1.93, 3.29, 36.74], [3.84, 6.72, 36.73], [3.84, 0.01, 36.69], [7.67, 0.01, 36.69], [0.01, 6.7, 36.73], [1.92, 9.94, 36.66], [5.76, 3.31, 36.68], [5.76, 10.08, 36.7], [1.92, 0.93, 35.71], [1.92, 7.9, 35.64], [0.24, 11.21, 35.7], [3.62, 11.2, 35.71], [5.76, 0.91, 35.65], [1.93, 3.54, 34.39], [5.76, 9.83, 34.4], [7.45, 6.53, 34.35], [4.06, 6.54, 34.35], [5.76, 3.52, 34.34], [1.92, 7.64, 33.34], [5.76, 7.78, 33.38], [1.92, 1.13, 33.37], [3.84, 11.02, 33.33], [3.84, 4.44, 33.36], [0.0, 4.43, 33.36], [7.67, 11.02, 33.32], [5.75, 1.15, 33.31], [1.92, 12.2, 32.88], [5.75, 12.23, 32.76], [0.01, 2.09, 32.58], [3.82, 2.09, 32.58], [3.61, 8.89, 32.39], [0.23, 8.89, 32.39], [1.91, 5.62, 32.3], [5.76, 7.68, 31.05], [4.06, 4.42, 30.96], [7.45, 4.41, 30.96], [7.64, 11.18, 30.78], [3.89, 11.17, 30.78], [1.92, 1.07, 30.59], [5.75, 1.1, 30.58], [1.93, 12.13, 30.17], [3.83, 2.28, 30.05], [3.82, 8.84, 30.03], [0.01, 8.85, 30.02], [0.0, 2.27, 30.05], [1.91, 5.5, 29.97], [5.76, 12.19, 30.01], [5.76, 5.64, 30.03], [1.92, 9.79, 28.99], [1.92, 3.45, 28.94], [0.24, 6.77, 28.97], [3.61, 6.76, 28.98], [5.75, 9.72, 28.98], [1.93, 12.46, 27.86], [7.27, 1.99, 27.74], [4.24, 1.99, 27.74], [5.76, 5.31, 27.75], [5.76, 12.41, 27.67], [1.92, 3.24, 26.64], [5.75, 3.3, 26.53], [1.92, 9.98, 26.67], [3.86, 6.65, 26.66], [3.81, 13.29, 26.66], [0.04, 13.28, 26.67], [7.65, 6.65, 26.65], [5.76, 10.01, 26.68], [1.92, 7.76, 26.21], [5.75, 7.8, 26.15], [0.01, 11.01, 26.09], [3.83, 11.01, 26.09], [3.74, 4.46, 26.07], [0.1, 4.46, 26.06], [1.92, 1.1, 25.91]], "relaxed_positions_A": [[0.0, 0.0, 6.69], [1.92, 1.11, 7.5], [0.0, 2.22, 8.29], [1.92, 1.11, 9.83], [7.67, 2.21, 10.61], [0.0, 13.29, 11.4], [0.0, 2.22, 12.97], [0.0, 0.0, 13.76], [1.92, 1.11, 14.54], [0.0, 0.0, 16.11], [1.92, 1.11, 16.89], [0.0, 2.22, 17.67], [1.92, 1.11, 19.24], [7.67, 2.22, 20.02], [7.67, 0.0, 20.82], [0.03, 2.24, 22.35], [7.63, 0.01, 23.17], [1.92, 1.12, 23.83], [3.84, 0.0, 6.69], [5.76, 1.11, 7.5], [3.84, 2.22, 8.29], [5.76, 1.11, 9.83], [3.83, 2.21, 10.61], [3.84, 13.29, 11.4], [3.84, 2.22, 12.97], [3.84, 0.0, 13.76], [5.76, 1.11, 14.54], [3.84, 0.0, 16.11], [5.76, 1.11, 16.89], [3.84, 2.22, 17.67], [5.76, 1.11, 19.24], [3.84, 2.22, 20.02], [3.84, 0.0, 20.82], [3.81, 2.24, 22.35], [3.88, 0.01, 23.17], [5.76, 1.1, 23.75], [1.92, 3.33, 6.69], [3.84, 4.43, 7.5], [1.92, 5.54, 8.29], [3.84, 4.43, 9.83], [1.92, 5.54, 10.61], [1.92, 3.32, 11.4], [1.92, 5.54, 12.97], [1.92, 3.32, 13.76], [3.84, 4.43, 14.54], [1.92, 3.32, 16.11], [3.84, 4.43, 16.89], [1.92, 5.54, 17.67], [3.84, 4.44, 19.24], [1.92, 5.55, 20.02], [1.92, 3.34, 20.78], [1.92, 5.55, 22.36], [1.92, 3.34, 23.09], [3.82, 4.43, 23.9], [0.0, 6.65, 6.69], [1.92, 7.75, 7.5], [0.0, 8.86, 8.29], [1.92, 7.75, 9.83], [7.67, 8.86, 10.61], [0.0, 6.64, 11.4], [0.0, 8.86, 12.97], [0.0, 6.65, 13.76], [1.92, 7.75, 14.54], [0.0, 6.65, 16.11], [1.92, 7.75, 16.89], [0.0, 8.86, 17.67], [1.92, 7.76, 19.24], [7.67, 8.86, 20.02], [7.67, 6.65, 20.82], [0.0, 8.86, 22.38], [7.68, 6.66, 23.17], [1.92, 7.75, 23.93], [5.76, 3.33, 6.69], [0.0, 4.43, 7.5], [5.76, 5.54, 8.29], [0.0, 4.43, 9.83], [5.75, 5.54, 10.61], [5.76, 3.32, 11.4], [5.76, 5.54, 12.97], [5.76, 3.32, 13.76], [0.0, 4.43, 14.54], [5.76, 3.32, 16.11], [0.0, 4.43, 16.89], [5.76, 5.54, 17.67], [7.67, 4.44, 19.24], [5.76, 5.54, 20.04], [5.76, 3.32, 20.82], [5.76, 5.54, 22.4], [5.76, 3.28, 23.18], [0.02, 4.43, 23.9], [3.84, 6.65, 6.69], [5.76, 7.75, 7.5], [3.84, 8.86, 8.29], [5.76, 7.75, 9.83], [3.83, 8.86, 10.61], [3.84, 6.64, 11.4], [3.84, 8.86, 12.97], [3.84, 6.65, 13.76], [5.76, 7.75, 14.54], [3.84, 6.65, 16.11], [5.76, 7.75, 16.89], [3.84, 8.86, 17.67], [5.76, 7.75, 19.24], [3.84, 8.86, 20.02], [3.84, 6.65, 20.82], [3.83, 8.86, 22.38], [3.84, 6.66, 23.17], [5.76, 7.77, 23.91], [1.92, 9.97, 6.69], [3.84, 11.08, 7.5], [1.92, 12.19, 8.29], [3.84, 11.08, 9.83], [1.92, 12.18, 10.61], [1.92, 9.97, 11.4], [1.92, 12.19, 12.97], [1.92, 9.97, 13.76], [3.84, 11.08, 14.54], [1.92, 9.97, 16.11], [3.84, 11.08, 16.89], [1.92, 12.19, 17.67], [3.84, 11.08, 19.25], [1.92, 12.19, 20.04], [1.92, 9.96, 20.82], [1.92, 12.18, 22.38], [1.92, 9.97, 23.17], [3.85, 11.07, 23.91], [5.76, 9.97, 6.69], [0.0, 11.08, 7.5], [5.76, 12.19, 8.29], [0.0, 11.08, 9.83], [5.75, 12.18, 10.61], [5.76, 9.97, 11.4], [5.76, 12.19, 12.97], [5.76, 9.97, 13.76], [0.0, 11.08, 14.54], [5.76, 9.97, 16.11], [0.0, 11.08, 16.89], [5.76, 12.19, 17.67], [0.0, 11.08, 19.25], [5.76, 12.18, 20.02], [5.76, 9.95, 20.81], [5.76, 12.13, 22.35], [5.76, 9.96, 23.16], [7.67, 11.07, 23.91], [5.77, 7.79, 50.88], [3.9, 4.43, 50.53], [7.6, 4.42, 50.53], [7.65, 11.12, 50.38], [3.87, 11.12, 50.38], [1.92, 1.03, 50.37], [5.75, 1.15, 50.23], [1.93, 12.12, 50.07], [3.79, 2.23, 50.1], [3.88, 8.84, 50.13], [7.64, 8.85, 50.13], [0.04, 2.22, 50.09], [1.91, 5.56, 50.19], [5.76, 12.21, 50.07], [5.75, 5.64, 50.24], [1.92, 9.63, 49.02], [1.92, 3.59, 48.88], [0.44, 6.91, 48.93], [3.41, 6.91, 48.94], [5.76, 9.59, 48.84], [1.92, 12.4, 47.74], [5.76, 5.42, 47.88], [7.45, 2.1, 47.72], [4.06, 2.1, 47.73], [5.76, 12.36, 47.72], [1.91, 3.22, 46.64], [5.75, 3.39, 46.77], [1.91, 9.95, 46.71], [3.85, 6.57, 46.67], [3.85, 0.01, 46.69], [7.66, -0.0, 46.69], [7.65, 6.57, 46.67], [5.75, 9.98, 46.57], [1.92, 7.74, 46.13], [5.75, 7.76, 46.05], [0.01, 10.95, 45.94], [3.82, 10.95, 45.94], [3.61, 4.45, 45.75], [0.23, 4.46, 45.74], [1.91, 1.18, 45.65], [5.76, 3.24, 44.4], [4.06, 13.27, 44.32], [7.45, 13.26, 44.32], [7.66, 6.78, 44.13], [3.86, 6.77, 44.14], [1.92, 9.93, 43.95], [5.75, 9.96, 43.83], [1.93, 7.72, 43.4], [3.83, 11.14, 43.39], [3.84, 4.43, 43.35], [7.67, 4.43, 43.35], [0.01, 11.13, 43.38], [1.92, 1.07, 43.32], [5.76, 7.74, 43.34], [5.76, 1.21, 43.36], [1.92, 5.35, 42.37], [1.91, 12.32, 42.3], [0.23, 2.34, 42.36], [3.61, 2.33, 42.37], [5.75, 5.33, 42.31], [1.92, 7.96, 41.05], [7.45, 10.95, 41.01], [4.06, 10.96, 41.01], [5.76, 0.96, 41.06], [5.76, 7.94, 41.0], [1.92, 12.07, 40.0], [5.76, 12.21, 40.04], [1.91, 5.55, 40.03], [3.84, 2.15, 39.99], [3.84, 8.86, 40.02], [0.0, 8.86, 40.02], [7.67, 2.16, 39.98], [5.75, 5.57, 39.97], [1.92, 3.33, 39.54], [5.75, 3.36, 39.42], [0.01, 6.51, 39.24], [3.82, 6.52, 39.24], [3.61, 0.02, 39.05], [0.23, 0.02, 39.05], [1.91, 10.04, 38.96], [5.76, 12.11, 37.71], [4.06, 8.84, 37.62], [7.45, 8.83, 37.62], [7.66, 2.35, 37.43], [3.86, 2.34, 37.44], [1.92, 5.5, 37.26], [5.75, 5.53, 37.13], [1.93, 3.29, 36.7], [3.83, 6.71, 36.69], [3.84, 0.0, 36.66], [7.67, 0.0, 36.66], [0.01, 6.7, 36.69], [1.92, 9.93, 36.62], [5.76, 3.31, 36.65], [5.76, 10.07, 36.67], [1.92, 0.92, 35.67], [1.91, 7.89, 35.61], [0.23, 11.2, 35.66], [3.61, 11.2, 35.67], [5.75, 0.9, 35.62], [1.92, 3.53, 34.36], [5.76, 9.82, 34.36], [7.45, 6.52, 34.32], [4.06, 6.53, 34.32], [5.76, 3.51, 34.3], [1.92, 7.64, 33.3], [5.76, 7.78, 33.35], [1.91, 1.12, 33.33], [3.84, 11.02, 33.29], [3.84, 4.43, 33.32], [0.0, 4.42, 33.32], [7.67, 11.02, 33.29], [5.75, 1.14, 33.28], [1.92, 12.19, 32.85], [5.75, 12.22, 32.72], [0.01, 2.08, 32.55], [3.82, 2.09, 32.54], [3.61, 8.88, 32.36], [0.23, 8.88, 32.35], [1.91, 5.61, 32.26], [5.76, 7.67, 31.01], [4.06, 4.41, 30.93], [7.45, 4.4, 30.93], [7.66, 11.19, 30.73], [3.86, 11.19, 30.73], [1.92, 1.09, 30.57], [5.75, 1.08, 30.59], [1.93, 12.16, 30.05], [3.85, 2.27, 29.99], [3.81, 8.84, 29.98], [0.02, 8.85, 29.97], [-0.01, 2.26, 29.99], [1.92, 5.5, 29.92], [5.76, 12.18, 29.96], [5.76, 5.63, 29.98], [1.92, 9.78, 28.93], [1.92, 3.44, 28.91], [0.24, 6.77, 28.92], [3.61, 6.76, 28.93], [5.75, 9.7, 28.94], [1.92, 12.5, 27.74], [7.25, 1.97, 27.71], [4.26, 1.97, 27.71], [5.76, 5.28, 27.7], [5.76, 12.43, 27.64], [1.92, 3.26, 26.58], [5.76, 3.27, 26.44], [1.92, 9.97, 26.59], [3.86, 6.64, 26.58], [3.85, 13.31, 26.52], [-0.01, 13.31, 26.52], [7.66, 6.65, 26.57], [5.76, 10.0, 26.62], [1.92, 7.75, 26.23], [5.76, 7.8, 26.14], [0.0, 11.01, 26.11], [3.83, 11.02, 26.11], [3.76, 4.45, 26.05], [0.08, 4.45, 26.05], [1.92, 1.12, 25.91]], "largest_force_eV_per_A": 0.043}, "run_times": ["structure search with the learned potential PET-MAD and D3 (304 atoms): 894 s on 16 vCPUs (AMD EPYC).", "r²SCAN+rVV10 potentials and edges of a bulk crystal in our DFT code, 2 runs (3 to 40 atoms): 9 to 21 s each on 16 vCPUs (AMD EPYC, Intel Xeon).", "HSE06 band edges of a bulk crystal in our DFT code (3 atoms): 5 s on 16 vCPUs (Intel Xeon).", "HSE06 band edges of a bulk crystal in our DFT code (40 atoms): 12 s on 60 vCPUs (AMD EPYC).", "r²SCAN+rVV10 relaxation of a slab in our DFT code, 5 runs (144 to 304 atoms): 200 to 2,503 s each on 16 vCPUs (Intel Xeon).", "r²SCAN+rVV10 single point of a slab in our DFT code, 2 runs (304 atoms): 330 to 367 s each on 60 vCPUs (Intel Xeon).", "r²SCAN+rVV10 single point of a slab in our DFT code, 3 runs (144 to 160 atoms): 152 to 193 s each on 16 vCPUs (Intel Xeon)."]}